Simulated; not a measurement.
{"property": "segregation of a dopant, solute or vacancy to a planar fault", "host": "AlN", "host_structure": "wurtzite", "fault": "I1 stacking fault on (0 0 0 1)", "guest": "Cd on a site of Al, at a charge of −1", "series": ["Guests on sites of Al at the I1 stacking fault on (0 0 0 1) in wurtzite AlN"], "definition": "A segregation energy is that of the cell with the guest at a site, less that with it at the reference, 13.4 Å from the fault's middle. A negative one means that the fault binds the guest. The cell has a uniform background of opposite charge, and no free carriers. The record is for this charge alone, which needn't be the stable one. The fault is polar: in r²SCAN an electron's potential energy steps by −0.291 eV across it, as the height rises towards the cation face. So a negative guest lies 0.291 eV higher anywhere below the fault, until free carriers screen the step. Its energies are shifted to count from the crystal on the other side, with the repeated cell's own field taken out. Every method takes r²SCAN's step, so they agree more than they otherwise would.", "method": "r²SCAN in our DFT code, with plane waves and PAW, in a fixed periodic cell of 264 sites, in which the faults lie 27 Å apart and the guest 10.8 Å from its images. The learned potential PET-MAD, which knows no charge, relaxed 24 starts, with the guest or its neighbours pushed off each site. r²SCAN relaxed every atom, from each ideal site, shaken and without symmetry. The plane waves faded out smoothly about a cutoff of 510 eV, with Gaussian smearing of 0.01 eV, and energies are taken to zero width. The k-mesh was 2×2×1, shifted off Γ. Our DFT code's search for lower electronic states ran on each final structure, and included magnetic ones. HSE06 and PBEsol repeated the main sites as single points on r²SCAN's structures, at 480 and 480 eV. The structures were scaled by 1.002 for PBEsol, which brings the pure host to that functional's own volume. As one of a random few per cent, r²SCAN's single points were repeated in VASP 6.6.1, at 520 eV and from our DFT code's moments. There is no spin–orbit coupling, and no vibration or temperature. Neighbours are listed out to 2.30 Å, or to 1.22 times the nearest one's distance if that is more.", "known_errors": "No segregation energy has been checked against a measurement. Wider or longer cells moved ten guests' energies by 0.003 eV (3%) on average, and at most by 0.019. A search with about three times the starts, and harder shakes, changed one of 32 cases drawn at random by over 0.01 eV: an interstitial H, by 0.08. None of those guests had a lone pair.", "segregation_energy_on_the_site_nearest_the_fault's_middle_eV": {"r2SCAN": 0.097, "HSE06": 0.098, "PBEsol": 0.1, "r2SCAN in VASP": 0.101}, "agreement": "The methods agree on the sign. They span 0.004, or 4% of their mean size.", "lowest_site_near_the_fault": {"height_ang": 1.55, "segregation_energy_eV": {"r2SCAN": -0.063, "HSE06": -0.062, "PBEsol": -0.068, "r2SCAN in VASP": -0.062}}, "sites": [{"height_ang": -0.96, "segregation_energy_eV": {"r2SCAN": 0.097, "HSE06": 0.098, "PBEsol": 0.1, "r2SCAN in VASP": 0.101}, "r2SCAN": {"without_the_guest": {"stacking": "cubic", "neighbours_ang": "3 N at 1.889, 1 N at 1.911", "bader_charge_e": 2.5}, "neighbours_ang": "3 N at 2.164, 1 N at 2.194", "move_off_the_site_ang": 0.06, "bader_charge_e": 0.96, "gap_on_a_mesh_that_misses_the_band_edges_eV": 4.55}}, {"height_ang": 1.55, "segregation_energy_eV": {"r2SCAN": -0.063, "HSE06": -0.062, "PBEsol": -0.068, "r2SCAN in VASP": -0.062}, "r2SCAN": {"without_the_guest": {"stacking": "hexagonal", "neighbours_ang": "3 N at 1.893, 1 N at 1.898", "bader_charge_e": 2.5}, "neighbours_ang": "3 N at 2.157, 1 N at 2.201", "move_off_the_site_ang": 0.0, "bader_charge_e": 0.94, "gap_on_a_mesh_that_misses_the_band_edges_eV": 4.64}}, {"height_ang": -3.45, "segregation_energy_eV": {"r2SCAN": 0.337}, "r2SCAN": {"without_the_guest": {"stacking": "hexagonal", "neighbours_ang": "3 N at 1.889, 1 N at 1.899", "bader_charge_e": 2.5}, "neighbours_ang": "3 N at 2.163, 1 N at 2.172", "move_off_the_site_ang": 0.03, "bader_charge_e": 0.96, "gap_on_a_mesh_that_misses_the_band_edges_eV": 4.45}}, {"height_ang": 4.04, "segregation_energy_eV": {"r2SCAN": 0.0}, "r2SCAN": {"without_the_guest": {"stacking": "hexagonal", "neighbours_ang": "3 N at 1.889, 1 N at 1.898", "bader_charge_e": 2.5}, "neighbours_ang": "3 N at 2.162, 1 N at 2.186", "move_off_the_site_ang": 0.04, "bader_charge_e": 0.97, "gap_on_a_mesh_that_misses_the_band_edges_eV": 4.77}}, {"height_ang": 11.52, "segregation_energy_eV": {"r2SCAN": 0.0}, "r2SCAN": {"without_the_guest": {"stacking": "hexagonal", "neighbours_ang": "3 N at 1.889, 1 N at 1.898", "bader_charge_e": 2.5}, "neighbours_ang": "3 N at 2.163, 1 N at 2.186", "move_off_the_site_ang": 0.04, "bader_charge_e": 0.97, "gap_on_a_mesh_that_misses_the_band_edges_eV": 4.43}}, {"height_ang": -13.41, "role": "the reference", "stands_at_eV": 0.292, "r2SCAN": {"without_the_guest": {"stacking": "hexagonal", "neighbours_ang": "3 N at 1.889, 1 N at 1.898", "bader_charge_e": 2.5}, "neighbours_ang": "3 N at 2.163, 1 N at 2.186", "move_off_the_site_ang": 0.04, "bader_charge_e": 0.97, "gap_on_a_mesh_that_misses_the_band_edges_eV": 4.38}}], "clean_fault_r2SCAN": {"energy_mJ_per_m2": 105, "expansion_along_the_normal_ang": 0.036, "volume_for_each_site_ang3": 10.42}, "perfect_crystal_r2SCAN": {"space_group": "P6_3mc (186)", "unstrained_cell_to_which_the_indices_refer": {"a_ang": 3.107, "b_ang": 3.107, "c_ang": 4.979, "alpha": 90.0, "beta": 90.0, "gamma": 120.0}, "bulk_modulus_at_fixed_shape_and_sites_GPa": 211, "unstrained_gap_eV": 4.91}, "structures_r2SCAN": {"about": "The atoms are those nearest the guest, in Å from it, with z along the fault's normal.", "cell_ang": [[9.321, -5.382, 0.0], [0.0, 10.763, 0.0], [-1.554, 0.897, 27.42]], "at_a_height_of_-0.96_ang": ["Cd 0.000 0.000 0.000", "N 0.000 2.038 -0.727", "N -1.765 -1.019 -0.727", "N 1.765 -1.019 -0.727", "N 0.000 0.000 2.194", "Al -1.570 0.906 2.509", "Al 1.570 0.906 2.509", "Al 0.000 -1.813 2.509", "N 0.000 0.000 -3.133", "Al 1.561 2.723 -0.060", "Al 3.139 -0.010 -0.060", "Al -1.578 -2.713 -0.060", "Al 1.578 -2.713 -0.060", "Al -3.138 -0.010 -0.060", "Al -1.561 2.723 -0.060", "Al 0.000 1.823 -2.558", "Al -1.579 -0.912 -2.558", "Al 1.579 -0.912 -2.558"], "at_the_reference": ["Cd 0.000 0.000 0.000", "N 1.768 1.021 -0.714", "N 0.000 -2.041 -0.714", "N -1.768 1.021 -0.714", "N 0.000 0.000 2.186", "Al 1.569 0.906 2.508", "Al 0.000 -1.811 2.508", "Al -1.568 0.906 2.508", "N 0.000 0.000 -3.116", "Al 1.579 0.912 -2.541", "Al 0.000 -1.823 -2.541", "Al -1.579 0.912 -2.541", "Al 1.582 2.709 -0.039", "Al 3.137 0.016 -0.039", "Al -1.555 -2.725 -0.039", "Al 1.555 -2.725 -0.039", "Al -3.137 0.016 -0.039", "Al -1.582 2.709 -0.039"]}, "run_times": ["r²SCAN relaxation of the perfect crystal, in our DFT code (4 atoms): 10 s on 8 vCPUs (AMD EPYC).", "r²SCAN relaxation of a fault, with single points of it and of the perfect crystal, in our DFT code, 2 runs (22 to 38 atoms): 43 to 101 s each on 16 vCPUs (AMD EPYC).", "a search of a guest's sites and forms on the learned potential PET-MAD (264 atoms): 173 s on 16 vCPUs (AMD EPYC).", "r²SCAN runs of the wide cell without a guest, in our DFT code, 2 runs (264 atoms): 23 to 72 s each on 16 vCPUs (AMD EPYC).", "r²SCAN relaxation and single point of a guest at one site, in our DFT code, 6 runs (264 atoms): 255 to 422 s each on 16 vCPUs (Intel Xeon).", "HSE06 single points on r²SCAN's structures, in our DFT code (264 atoms): 65 s on one H100.", "PBEsol search for the perfect crystal's volume, in our DFT code (4 atoms): 4 s on 8 vCPUs (AMD EPYC).", "PBEsol single points on r²SCAN's structures, in our DFT code, 3 runs (264 atoms): 149 to 313 s each on 16 vCPUs (AMD EPYC 9755, Intel Xeon, Intel Xeon 6975P-C)."]}